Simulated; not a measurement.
{"material": "I4₁/amd ZrSiO₄(100) on P6₃mc CdS(10-10)", "family": "junctions of semiconductors and insulators", "design": {"substrate": "CdS", "film": "ZrSiO4", "fit": 1}, "method": "One abrupt interface between two stoichiometric slabs in vacuum, at 0 K, with the film strained to the substrate. Indices are on the axes of each space group's standard setting. Each crystal was relaxed beforehand in r²SCAN+rVV10 in VASP. The learned potential PET-MAD ranked its faces and endings, and with D3 chose the arrangement, and but for magnetic metals and some other magnets set the film's thinning and inner displacements and each slab's far face, which DFT holds as they are. r²SCAN+rVV10 in our DFT code (PAW, 480 eV, dipole correction) relaxed up to 6 Å on each side of the interface, and the same atoms of each slab alone, for up to three pairs of endings. The values are those of the pair with the highest work of separation less the cost of its two cuts, which is the potential's less what the bare slabs gain in DFT. Band edges are those of the unstrained bulk crystals in HSE06, plus any spin–orbit shift from r²SCAN in VASP, lined up by the atoms' potentials in each slab's middle, and followed to the interface along any field there.", "check_against_measurements": {"summary": "The valence offsets were compared with published measurements on 103 pairs, whatever face was measured, and the conduction offsets on 40, many of them derived from measured gaps. They were 0.91 and 0.93 eV off (root mean square). Half of the valence offsets were within 0.38 eV, but 19 missed by over 1 eV, and the worst by 3.9 eV. Sorted afterwards, those with a face that is said to be made neutral by a partly filled plane, or with a warning of a field, did no better than predicting no change, and those with a gap of over 6 eV were about 1.2 eV off. The work and the dipole are unchecked. About a fifth of the library was added after this comparison: most of its magnets, ordered alloys and semimetals, every crystal of over 24 atoms, and those with Pr, Nd or a noble gas.", "properties": {"valence offset": {"bar": "missed, with a mean error in a change of 0.92 eV, against a bar of 0.35 and 1.76 for predicting no change", "least_change_taken_as_resolved": "0.95 eV"}, "conduction offset": {"bar": "missed, with a mean error in a change of 0.70 eV, against a bar of 0.35 and 1.42 for predicting no change", "least_change_taken_as_resolved": "0.95 eV"}}}, "warnings": ["Nothing tests how far the two crystals would react in time, or whether this interface could be grown. Other faces, endings or oxygen contents can give very different values."], "substrate": {"formula": "CdS", "space_group": "P6_3mc", "lattice_lengths_A": [4.149, 4.149, 6.761], "face": "(10-10)", "cells_in_the_ending": 1, "outer_planes_before_relaxing": "CdS, CdS at 1.2 Å", "on_the_relaxed_bare_face": "each element's outermost atom lies at a depth of 0.0 Å for S and 0.8 Å for Cd", "hse06_gap_eV": 2.19, "r2scan_rvv10_gap_without_spin_orbit_coupling_eV": 1.59, "spin_orbit_coupling_included": true, "bare_ionisation_energy_eV": 6.74, "bare_electron_affinity_eV": 4.55}, "film": {"formula": "ZrSiO4", "space_group": "I4_1/amd", "lattice_lengths_A": [6.605, 6.605, 5.99], "face": "(100)", "cells_in_the_ending": 1, "outer_planes_before_relaxing": "O₂, Zr₂Si₂O₄ at 1.2 Å, O₂ at 2.4 Å", "on_the_relaxed_bare_face": "each element's outermost atom lies at a depth of 0.0 Å for O, 1.0 Å for Si and 1.2 Å for Zr", "note": "The lattice lengths are the unstrained crystal's, and the bare levels the strained film's.", "hse06_gap_eV": 6.49, "r2scan_rvv10_gap_without_spin_orbit_coupling_eV": 5.27, "spin_orbit_coupling_included": true, "bare_ionisation_energy_eV": 8.86, "bare_electron_affinity_eV": 2.37}, "fit": "2 cells of ZrSiO₄(100) on 3 of CdS(10-10), with [010] along [0001], in 84.2 Å² and 216 atoms; the film is strained by +3.9% and +2.4% in the plane and −1.6% along its normal", "values": {"valence_offset_eV": -3.18, "conduction_offset_eV": 1.12, "work_of_separation_J_per_m2": 0.42, "shortest_distance_across_A": 2.29, "interface_dipole_eV": -1.05, "alignment": "straddling (type I), with the lower conduction edge in CdS and the higher valence edge in CdS"}, "standard_errors": {}, "definitions": {"valence_offset_eV": "The film's valence edge less the substrate's.", "conduction_offset_eV": "The film's conduction edge less the substrate's.", "work_of_separation_J_per_m2": "The energy to part the interface into two relaxed slabs, with the film still strained.", "shortest_distance_across_A": "The shortest distance between an atom of the substrate and one of the film.", "interface_dipole_eV": "How far joining raises the film's levels against the substrate's, from where a common vacuum level puts them."}, "search": ["the learned potential PET-MAD, with D3's dispersion, relaxed 32 placings, and has a work of separation of 0.47 J/m² for this one", "CdS ends, before relaxing and in one cell of its face, in CdS, CdS at 1.2 Å", "ZrSiO₄ ends, before relaxing and in one cell of its face, in O₂, Zr₂Si₂O₄ at 1.2 Å, O₂ at 2.4 Å"], "other_endings": [], "bonding": "shortest distance across 2.29 Å (O–Cd, the film's atom first); contacts within 1.17 times their covalent radii and 0.7 Å of both atoms' shortest: O–Cd 2.4 per nm² at 2.29–2.45 Å, Zr–S 2.4 per nm² at 2.73–2.98 Å", "structure": {"cell_A": [[0.0, 6.761, 0.0], [-12.448, 0.0, 0.0], [0.0, 0.0, 53.76]], "symbols": "Cd S Cd S Cd S Cd S Cd S Cd S Cd S Cd S Cd S Cd S Cd S Cd S Cd S Cd S Cd S Cd S Cd S Cd S Cd S Cd S Cd S Cd S Cd S Cd S Cd S Cd S Cd S Cd S Cd S Cd S Cd S Cd S Cd S Cd S Cd S Cd S O O Zr Zr Si Si O O O O O O O O Zr Zr Si Si O O O O O O O O Zr Zr Si Si O O O O O O O O Zr Zr Si Si O O O O O O O O Zr Zr Si Si O O O O O O O O Zr Zr Si Si O O O O O O O O Zr Zr Si Si O O O O O O O O Zr Zr Si Si O O O O O O O O Zr Zr Si Si O O O O O O O O Zr Zr Si Si O O O O O O O O Zr Zr Si Si O O O O O O O O Zr Zr Si Si O O O O O O", "substrate_atoms": 72, "positions_from_the_learned_potential_A": [[-6.22, 6.3, 7.84], [-6.22, 4.02, 7.09], [-8.3, 3.36, 8.33], [-8.3, 0.77, 8.48], [-4.15, 6.71, 10.9], [-4.15, 4.18, 10.79], [-6.22, 3.38, 12.02], [-6.22, 0.84, 12.02], [-6.22, 0.0, 14.42], [-6.22, 4.22, 14.42], [-8.3, 3.38, 15.61], [-8.3, 0.84, 15.61], [-4.15, 0.0, 18.01], [-4.15, 4.22, 18.01], [-6.22, 3.38, 19.21], [-6.22, 0.84, 19.21], [-6.22, 0.0, 21.6], [-6.22, 4.22, 21.6], [-8.3, 3.2, 22.59], [-8.3, 0.76, 22.97], [-4.16, 6.75, 25.05], [-4.24, 4.26, 25.28], [-6.41, 3.1, 25.73], [-5.84, 0.91, 26.67], [-2.07, 6.3, 7.84], [-2.07, 4.02, 7.09], [-4.15, 3.36, 8.33], [-4.15, 0.77, 8.48], [-12.45, 6.71, 10.9], [-12.45, 4.18, 10.79], [-2.07, 3.38, 12.02], [-2.07, 0.84, 12.02], [-2.07, 0.0, 14.42], [-2.07, 4.22, 14.42], [-4.15, 3.38, 15.61], [-4.15, 0.84, 15.61], [-0.0, 0.0, 18.01], [-0.0, 4.22, 18.01], [-2.07, 3.38, 19.21], [-2.07, 0.84, 19.21], [-2.07, 0.0, 21.6], [-2.07, 4.22, 21.6], [-4.12, 3.4, 22.85], [-4.21, 0.87, 22.64], [-0.03, 6.66, 25.02], [-12.42, 4.2, 25.27], [-2.15, 3.23, 26.45], [-2.06, 1.22, 25.11], [-10.37, 6.3, 7.84], [-10.37, 4.02, 7.09], [-12.45, 3.36, 8.33], [-12.45, 0.77, 8.48], [-8.3, 6.71, 10.9], [-8.3, 4.18, 10.79], [-10.37, 3.38, 12.02], [-10.37, 0.84, 12.02], [-10.37, 0.0, 14.42], [-10.37, 4.22, 14.42], [-12.45, 3.38, 15.61], [-12.45, 0.84, 15.61], [-8.3, 0.0, 18.01], [-8.3, 4.22, 18.01], [-10.37, 3.38, 19.21], [-10.37, 0.84, 19.21], [-10.37, 0.0, 21.6], [-10.37, 4.22, 21.6], [-0.03, 3.38, 22.83], [-12.39, 0.86, 22.64], [-8.27, 6.61, 26.41], [-8.33, 4.4, 25.0], [-10.24, 3.07, 25.75], [-10.73, 0.81, 26.56], [-4.86, 1.41, 46.67], [-5.79, 4.79, 46.67], [-1.29, 4.79, 45.49], [-3.14, 1.41, 45.5], [-12.33, 1.41, 45.64], [-4.54, 4.79, 45.64], [-1.02, 0.19, 45.66], [-3.41, 6.01, 45.66], [-1.02, 2.62, 45.66], [-3.4, 3.57, 45.66], [-5.58, 4.79, 44.31], [-5.06, 1.41, 44.31], [-1.85, 4.79, 43.49], [-2.57, 1.41, 43.49], [-4.55, 1.41, 42.28], [-12.32, 4.79, 42.29], [-3.0, 4.79, 42.29], [-1.42, 1.41, 42.3], [-4.08, 3.55, 42.29], [-0.34, 2.65, 42.29], [-4.08, 6.03, 42.29], [-0.34, 0.17, 42.29], [-2.53, 1.41, 41.08], [-1.89, 4.79, 41.08], [-5.0, 1.41, 40.24], [-5.64, 4.79, 40.24], [-1.42, 4.79, 39.04], [-3.0, 1.41, 39.04], [-12.35, 1.41, 39.04], [-4.52, 4.79, 39.04], [-0.97, 0.17, 39.04], [-3.45, 6.03, 39.04], [-0.98, 2.65, 39.04], [-3.44, 3.55, 39.04], [-5.64, 4.79, 37.84], [-5.0, 1.41, 37.83], [-1.89, 4.79, 36.99], [-2.53, 1.41, 36.99], [-4.53, 1.41, 35.79], [-12.34, 4.79, 35.79], [-3.01, 4.79, 35.79], [-1.41, 1.41, 35.79], [-4.09, 3.55, 35.79], [-0.34, 2.65, 35.79], [-4.09, 6.03, 35.79], [-0.33, 0.17, 35.79], [-2.53, 1.41, 34.59], [-1.89, 4.79, 34.59], [-5.0, 1.41, 33.75], [-5.64, 4.79, 33.75], [-1.43, 4.79, 32.57], [-2.98, 1.41, 32.56], [-12.33, 1.41, 32.52], [-4.5, 4.79, 32.57], [-0.96, 0.16, 32.54], [-3.44, 6.03, 32.54], [-0.96, 2.65, 32.53], [-3.43, 3.56, 32.55], [-5.64, 4.79, 31.36], [-4.94, 1.45, 31.34], [-1.9, 4.8, 30.49], [-2.48, 1.39, 30.52], [-4.47, 1.43, 29.3], [-12.4, 4.79, 29.36], [-3.0, 4.81, 29.24], [-1.41, 1.42, 29.24], [-4.15, 3.62, 29.2], [-0.27, 2.63, 29.18], [-4.1, 6.04, 29.21], [-0.35, 0.14, 29.19], [-2.63, 1.56, 28.17], [-1.82, 4.72, 28.11], [-11.08, 1.41, 46.67], [-12.01, 4.79, 46.67], [-7.51, 4.79, 45.49], [-9.36, 1.41, 45.5], [-6.11, 1.41, 45.64], [-10.76, 4.79, 45.64], [-7.24, 0.19, 45.66], [-9.63, 6.01, 45.66], [-7.24, 2.62, 45.66], [-9.63, 3.57, 45.66], [-11.81, 4.79, 44.31], [-11.28, 1.41, 44.31], [-8.07, 4.79, 43.49], [-8.8, 1.41, 43.49], [-10.77, 1.41, 42.28], [-6.09, 4.79, 42.29], [-9.22, 4.79, 42.29], [-7.64, 1.41, 42.3], [-10.3, 3.55, 42.29], [-6.57, 2.65, 42.29], [-10.3, 6.03, 42.29], [-6.57, 0.17, 42.29], [-8.76, 1.41, 41.08], [-8.11, 4.79, 41.08], [-11.22, 1.41, 40.24], [-11.87, 4.79, 40.24], [-7.64, 4.79, 39.04], [-9.23, 1.41, 39.04], [-6.12, 1.41, 39.04], [-10.74, 4.79, 39.04], [-7.2, 0.17, 39.04], [-9.67, 6.03, 39.04], [-7.2, 2.65, 39.04], [-9.67, 3.55, 39.04], [-11.87, 4.79, 37.84], [-11.22, 1.41, 37.83], [-8.11, 4.79, 36.99], [-8.75, 1.41, 36.99], [-10.75, 1.41, 35.79], [-6.11, 4.79, 35.79], [-9.23, 4.79, 35.79], [-7.63, 1.41, 35.79], [-10.31, 3.55, 35.79], [-6.56, 2.65, 35.79], [-10.31, 6.03, 35.79], [-6.55, 0.17, 35.79], [-8.76, 1.41, 34.59], [-8.11, 4.79, 34.59], [-11.22, 1.41, 33.75], [-11.87, 4.79, 33.75], [-7.65, 4.79, 32.57], [-9.24, 1.41, 32.57], [-6.11, 1.41, 32.54], [-10.74, 4.79, 32.55], [-7.18, 0.17, 32.53], [-9.68, 6.03, 32.53], [-7.18, 2.65, 32.54], [-9.67, 3.55, 32.55], [-11.88, 4.76, 31.33], [-11.22, 1.41, 31.3], [-8.13, 4.73, 30.52], [-8.75, 1.48, 30.55], [-10.62, 1.38, 29.24], [-6.14, 4.84, 29.41], [-9.18, 4.8, 29.24], [-7.57, 1.44, 29.38], [-10.3, 3.57, 29.07], [-6.49, 2.69, 29.31], [-10.33, 6.0, 29.29], [-6.5, 0.2, 29.5], [-8.65, 1.38, 28.19], [-7.97, 4.95, 28.14]], "relaxed_positions_A": [[-6.22, 6.3, 7.84], [-6.22, 4.02, 7.09], [-8.3, 3.36, 8.33], [-8.3, 0.77, 8.48], [-4.15, 6.71, 10.9], [-4.15, 4.18, 10.79], [-6.22, 3.38, 12.02], [-6.22, 0.84, 12.02], [-6.22, 0.0, 14.42], [-6.22, 4.22, 14.42], [-8.3, 3.38, 15.61], [-8.3, 0.84, 15.61], [-4.15, 0.0, 18.01], [-4.15, 4.22, 18.01], [-6.22, 3.38, 19.21], [-6.22, 0.84, 19.21], [-6.22, 0.0, 21.6], [-6.22, 4.22, 21.6], [-8.3, 3.18, 22.57], [-8.29, 0.74, 23.05], [-4.18, 6.72, 25.04], [-4.24, 4.23, 25.26], [-6.39, 3.04, 25.73], [-5.85, 0.86, 26.71], [-2.07, 6.3, 7.84], [-2.07, 4.02, 7.09], [-4.15, 3.36, 8.33], [-4.15, 0.77, 8.48], [-12.45, 6.71, 10.9], [-12.45, 4.18, 10.79], [-2.07, 3.38, 12.02], [-2.07, 0.84, 12.02], [-2.07, 0.0, 14.42], [-2.07, 4.22, 14.42], [-4.15, 3.38, 15.61], [-4.15, 0.84, 15.61], [0.0, 0.0, 18.01], [0.0, 4.22, 18.01], [-2.07, 3.38, 19.21], [-2.07, 0.84, 19.21], [-2.07, 0.0, 21.6], [-2.07, 4.22, 21.6], [-4.13, 3.39, 22.81], [-4.2, 0.87, 22.67], [0.02, 6.63, 24.95], [-12.38, 4.17, 25.29], [-2.13, 3.26, 26.36], [-2.04, 1.06, 25.33], [-10.37, 6.3, 7.84], [-10.37, 4.02, 7.09], [-12.45, 3.36, 8.33], [-12.45, 0.77, 8.48], [-8.3, 6.71, 10.9], [-8.3, 4.18, 10.79], [-10.37, 3.38, 12.02], [-10.37, 0.84, 12.02], [-10.37, 0.0, 14.42], [-10.37, 4.22, 14.42], [-12.45, 3.38, 15.61], [-12.45, 0.84, 15.61], [-8.3, 0.0, 18.01], [-8.3, 4.22, 18.01], [-10.37, 3.38, 19.21], [-10.37, 0.84, 19.21], [-10.37, 0.0, 21.6], [-10.37, 4.22, 21.6], [-0.02, 3.38, 22.82], [-12.4, 0.87, 22.63], [-8.28, 6.64, 26.29], [-8.31, 4.36, 25.0], [-10.21, 3.03, 25.76], [-10.73, 0.77, 26.56], [-4.87, 1.4, 46.67], [-5.81, 4.78, 46.67], [-1.31, 4.78, 45.5], [-3.15, 1.4, 45.5], [-12.35, 1.4, 45.64], [-4.56, 4.78, 45.64], [-1.03, 0.18, 45.66], [-3.43, 6.0, 45.66], [-1.03, 2.61, 45.66], [-3.42, 3.56, 45.66], [-5.6, 4.78, 44.31], [-5.08, 1.4, 44.31], [-1.87, 4.78, 43.49], [-2.59, 1.4, 43.49], [-4.57, 1.4, 42.29], [-12.34, 4.78, 42.29], [-3.02, 4.78, 42.3], [-1.44, 1.4, 42.3], [-4.1, 3.54, 42.29], [-0.36, 2.64, 42.29], [-4.1, 6.02, 42.29], [-0.36, 0.16, 42.29], [-2.55, 1.4, 41.09], [-1.91, 4.78, 41.09], [-5.02, 1.4, 40.25], [-5.66, 4.78, 40.25], [-1.44, 4.78, 39.04], [-3.02, 1.4, 39.04], [-12.37, 1.4, 39.04], [-4.54, 4.78, 39.04], [-0.99, 0.16, 39.04], [-3.47, 6.02, 39.04], [-0.99, 2.64, 39.04], [-3.46, 3.54, 39.04], [-5.66, 4.78, 37.84], [-5.02, 1.4, 37.84], [-1.91, 4.78, 37.0], [-2.55, 1.4, 37.0], [-4.55, 1.4, 35.79], [-12.36, 4.78, 35.79], [-3.03, 4.78, 35.79], [-1.43, 1.4, 35.79], [-4.11, 3.54, 35.79], [-0.35, 2.64, 35.79], [-4.11, 6.02, 35.79], [-0.35, 0.16, 35.79], [-2.55, 1.4, 34.59], [-1.91, 4.78, 34.59], [-5.02, 1.4, 33.75], [-5.66, 4.78, 33.75], [-1.45, 4.78, 32.56], [-3.0, 1.4, 32.54], [-12.35, 1.39, 32.52], [-4.53, 4.78, 32.56], [-0.97, 0.14, 32.55], [-3.46, 6.02, 32.55], [-0.98, 2.64, 32.54], [-3.45, 3.55, 32.55], [-5.68, 4.78, 31.37], [-4.95, 1.43, 31.35], [-1.94, 4.79, 30.5], [-2.46, 1.38, 30.56], [-4.49, 1.43, 29.29], [-12.43, 4.78, 29.33], [-3.02, 4.8, 29.22], [-1.43, 1.41, 29.24], [-4.19, 3.63, 29.21], [-0.28, 2.61, 29.19], [-4.12, 6.04, 29.21], [-0.38, 0.13, 29.19], [-2.69, 1.58, 28.21], [-1.83, 4.7, 28.11], [-11.1, 1.4, 46.67], [-12.03, 4.78, 46.67], [-7.53, 4.78, 45.5], [-9.38, 1.4, 45.5], [-6.13, 1.4, 45.64], [-10.78, 4.78, 45.64], [-7.26, 0.18, 45.66], [-9.65, 6.0, 45.66], [-7.26, 2.61, 45.66], [-9.65, 3.56, 45.66], [-11.82, 4.78, 44.31], [-11.3, 1.4, 44.31], [-8.09, 4.78, 43.49], [-8.82, 1.4, 43.49], [-10.79, 1.4, 42.29], [-6.11, 4.78, 42.29], [-9.24, 4.78, 42.3], [-7.66, 1.4, 42.3], [-10.32, 3.54, 42.29], [-6.59, 2.64, 42.29], [-10.32, 6.02, 42.29], [-6.58, 0.16, 42.29], [-8.78, 1.4, 41.09], [-8.13, 4.78, 41.09], [-11.24, 1.4, 40.25], [-11.88, 4.78, 40.25], [-7.66, 4.78, 39.04], [-9.24, 1.4, 39.04], [-6.14, 1.4, 39.04], [-10.76, 4.78, 39.04], [-7.22, 0.16, 39.04], [-9.69, 6.02, 39.04], [-7.22, 2.64, 39.04], [-9.68, 3.54, 39.04], [-11.89, 4.78, 37.84], [-11.24, 1.4, 37.84], [-8.13, 4.78, 37.0], [-8.77, 1.4, 37.0], [-10.77, 1.4, 35.79], [-6.13, 4.78, 35.79], [-9.25, 4.78, 35.79], [-7.65, 1.4, 35.79], [-10.33, 3.54, 35.79], [-6.58, 2.64, 35.79], [-10.33, 6.02, 35.79], [-6.57, 0.16, 35.79], [-8.78, 1.4, 34.59], [-8.13, 4.78, 34.59], [-11.24, 1.4, 33.75], [-11.88, 4.78, 33.75], [-7.67, 4.78, 32.56], [-9.26, 1.4, 32.56], [-6.13, 1.4, 32.53], [-10.77, 4.77, 32.54], [-7.2, 0.16, 32.54], [-9.7, 6.01, 32.54], [-7.2, 2.64, 32.54], [-9.7, 3.54, 32.56], [-11.91, 4.75, 31.32], [-11.23, 1.39, 31.31], [-8.17, 4.72, 30.53], [-8.76, 1.47, 30.55], [-10.62, 1.38, 29.22], [-6.17, 4.85, 29.4], [-9.2, 4.79, 29.22], [-7.59, 1.43, 29.38], [-10.31, 3.57, 29.06], [-6.51, 2.68, 29.32], [-10.34, 5.99, 29.29], [-6.53, 0.19, 29.53], [-8.67, 1.37, 28.19], [-7.96, 4.94, 28.16]], "largest_force_eV_per_A": 0.056}, "notes_on_the_results": {"warnings": ["In the slab of ZrSiO₄, the elements' potentials have shifted from the bulk's by amounts that differ by 0.35 eV, and their mean places its edges."]}, "run_times": ["structure search with the learned potential PET-MAD and D3 (216 atoms): 543 s on 16 vCPUs (AMD EPYC).", "r²SCAN+rVV10 potentials and edges of a bulk crystal in our DFT code, 2 runs (4 to 12 atoms): 5 s each on 16 vCPUs (AMD EPYC, Intel Xeon).", "HSE06 band edges of a bulk crystal in our DFT code, 2 runs (4 to 12 atoms): 9 to 23 s each on 16 vCPUs (AMD EPYC, Intel Xeon).", "r²SCAN+rVV10 relaxation of a slab in our DFT code, 3 runs (72 to 216 atoms): 54 to 1,282 s each on 16 vCPUs (AMD EPYC, Intel Xeon).", "r²SCAN+rVV10 single point of a slab in our DFT code, 3 runs (72 to 216 atoms): 42 to 444 s each on 16 vCPUs (AMD EPYC, Intel Xeon)."]}